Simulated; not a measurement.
{"property": "migration barrier, by several methods", "host": "TiO2", "host_structure": "anatase", "defect": "vacancy of O", "charge": 2, "unpaired_electrons": 0, "definition": "One hop of an atom of O into the fully charged vacancy, over the second shortest distance between two sites of that element (in r²SCAN's perfect crystal, 2.79 Å), counted from the lower of its two ends. It had one elastic band, and no other path or form was sought, so it needn't be the barrier to long-range diffusion. That charge needn't be the stable one. This hop runs at 73° to the c axis, which lies along z.", "in_every_method": "The structures are r²SCAN's, in fixed supercells on the host's r²SCAN lattice, and the other methods' values are at those. A method shares the doubts of those that it builds on. There is no zero-point, thermal or spin–orbit term, and the two functionals have no added dispersion term. The supercells have no spin polarisation. A charged cell has a uniform background, and no correction, which would nearly cancel in a barrier.", "check_against_measurements": "The measured barriers were in cubic halides, LiH, MgO and SrTiO₃, and all but one were under 1 eV, so they say little of other oxides, nitrides or higher charges, whose errors may be several times as large.", "methods": [{"method": "r²SCAN", "program": "dft", "how": "Plane-wave PAW DFT at 520 eV, in 216 sites. The structures were relaxed with one mean-value k-point, and the value is from single points with 2×2×2 k-points.", "known_error": "It missed 18 measured barriers of vacancies in simple salts and oxides by 0.10 eV on average (at worst 0.34 too low).", "barrier_eV": 1.37, "energies_of_the_band's_images_as_relaxed_eV": [0.0, 0.16, 0.95, 1.37, 1.0, 0.22, 0.0]}, {"method": "HSE06", "program": "dft", "how": "r²SCAN's value, plus the change from r²SCAN to HSE06 in self-consistent single points, in 96 sites at 520 eV with 2×2×2 k-points.", "known_error": "It missed 18 measured barriers of vacancies in simple salts and oxides by 0.12 eV on average (at worst 0.38 too low).", "barrier_eV": 1.45}, {"method": "RPA+ on r²SCAN's orbitals", "program": "dft", "how": "r²SCAN's value, plus the change from r²SCAN to exact exchange with random-phase correlation and a local short-range correction, evaluated once on r²SCAN's orbitals. That is for the whole cell of 96 sites at 500 eV, without the cores' correlation, at the one k-point (½, ½, 0).", "known_error": "It missed 18 measured barriers of vacancies in simple salts and oxides by 0.09 eV on average (at worst 0.33 too low). Another k-point moved its change by up to 0.24 eV in a test with a small gap, and by 0.03 or less in four others.", "barrier_eV": 1.28, "each_run_with_its_scf": ["24.4 minutes on 32 vCPUs, with 26 GiB", "25.3 minutes on 32 vCPUs, with 26 GiB"]}, {"method": "RPA+ on HSE06's orbitals", "program": "dft", "how": "HSE06's value, plus the change from HSE06 to exact exchange with random-phase correlation and a local short-range correction, evaluated once on HSE06's orbitals. That is for the whole cell of 96 sites at 500 eV, without the cores' correlation, at the one k-point (½, ½, 0).", "known_error": "It missed 18 measured barriers of vacancies in simple salts and oxides by 0.09 eV on average (at worst 0.34 too low). Other k-points moved its change by up to 0.05 eV in five hops in Si and Ge.", "barrier_eV": 1.37, "each_run_with_its_scf": ["34.9 minutes on 32 vCPUs, with 36 GiB", "29.9 minutes on 32 vCPUs, with 36 GiB"]}, {"method": "CCSD(T) embedded in RPA+", "program": "dft", "how": "The value in RPA+ on HSE06's orbitals, plus the change when coupled cluster with singles, doubles and perturbative triples replaces it for 64 electrons on and around 5 O and 3 Ti, in the same cell and at the same k-point. It keeps about 8 to 11 virtual natural orbitals for each occupied one, with an MP2 correction for more. The rest of the crystal stays in RPA+.", "known_error": "It missed 18 measured barriers of vacancies in simple salts and oxides by 0.09 eV on average (at worst 0.34 too low). A larger region or more virtual orbitals moved it by up to 0.03 eV in five simple closed-shell hops.", "barrier_eV": 1.35, "each_run_with_its_scf_and_rpa": ["73.0 minutes on 32 vCPUs, with 43 GiB", "82.1 minutes on 32 vCPUs, with 36 GiB"]}], "warnings_in_those_runs": {"correlation_precision": "With these settings, the correlated method runs partly below double precision."}, "structures": {"about": "r²SCAN's places in the smaller cell, in Å, of the atoms near the change, at the minimum and then at the saddle, where like atoms are paired by nearness. A star marks CCSD(T)'s region.", "unit_cell_ang": [[0.0, -3.778, 0.0], [-3.778, 0.0, 0.0], [1.889, -1.889, -4.792]], "supercell_ang": [[-7.556, -7.556, 0.0], [7.556, -7.556, 0.0], [0.0, 7.556, 9.583]], "atoms": ["O* 0.00 0.00 0.00 → -1.07 -0.73 0.41", "Ti* 0.31 -1.87 0.34 → 0.13 -1.94 0.42", "Ti* 0.05 1.90 0.42 → 0.02 2.09 0.45", "Ti* 0.06 0.03 -2.00 → 0.04 -0.06 -2.16", "O* 0.07 -1.86 -1.60 → 0.29 -1.83 -1.58", "O* 0.08 1.90 -1.57 → 0.05 1.68 -1.37", "O* -0.27 -1.86 2.11 → 0.02 -2.09 2.41", "O* -1.83 1.91 0.84 → -1.86 1.98 0.84", "O -3.63 -0.01 0.01 → -3.79 0.05 0.00", "O 1.95 1.93 0.82 → 1.92 1.83 0.81", "O 2.02 -1.87 0.85 → 1.95 -1.64 0.85", "Ti -1.88 -1.86 3.01 → -1.75 -1.85 3.00", "O -1.83 0.03 -2.39 → -1.84 -0.04 -2.43", "Ti -3.98 -1.87 0.33 → -3.90 -1.83 0.38", "O -1.86 0.05 3.27 → -1.77 0.03 3.27", "O 0.06 1.93 2.40 → 0.04 1.92 2.42", "O 1.95 0.02 -2.39 → 1.98 0.08 -2.43", "O 0.00 -3.73 0.00 → -0.18 -3.76 -0.01", "O -3.56 -1.86 2.18 → -3.50 -1.85 2.21"]}, "run_times": ["r²SCAN relaxation of the crystal, in the DFT code (6 atoms): 12 s on 16 vCPUs (AMD EPYC).", "r²SCAN relaxation, in the DFT code, 4 runs (95 to 215 atoms): 26 to 96 s each on 16 vCPUs (AMD EPYC).", "r²SCAN elastic band, in the DFT code, 2 runs (95 to 215 atoms): 76 to 332 s each on 32 vCPUs (AMD EPYC).", "r²SCAN single point, in the DFT code, 4 runs (95 to 215 atoms): 25 to 152 s each on 16 vCPUs (AMD EPYC).", "HSE06 single point, in the DFT code, 2 runs (95 atoms): 139 to 191 s each on 16 vCPUs (AMD EPYC, Intel Xeon).", "RPA+ single point on r²SCAN's orbitals, in the DFT code, 2 runs (95 atoms): 1,467 to 1,520 s each on 32 vCPUs (AMD EPYC).", "RPA+ single point on HSE06's orbitals, in the DFT code, 2 runs (95 atoms): 1,794 to 2,095 s each on 32 vCPUs (AMD EPYC).", "CCSD(T) within RPA+ single point on HSE06's orbitals, in the DFT code, 2 runs (95 atoms): 4,380 to 4,930 s each on 32 vCPUs (AMD EPYC)."]}